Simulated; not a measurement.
{"reaction": "Ru(Me-amd)2(CO) + HCl → RuH(Me-amd)2Cl(CO)", "what": "Oxidative addition in the gas: the metal inserts into the Cl–H bond of HCl.", "abbreviations": {"Me-amd": "N,N'-dimethylacetamidinate, C4H9N2"}, "about": "One reaction of two uncharged molecules in the gas. The first is a precursor for atomic layer or chemical vapour deposition, a fragment of one or the product of its earlier exchanges, and the other a co-reactant, etchant, by-product or radical that it may meet. Such reactions run where doses overlap, and are only analogues of those on a surface. The reaction was listed by rule, so the same pair may react faster in another way, and its molecules may never have been made. Each is taken as a monomer, though some, such as BH3 and many of Al's, dimerise. Formulas show which atoms are joined, and no multiple bonds.", "method": {"program": "PySCF 2.15.1, in Gaussian basis sets with density fitting. Elements beyond Kr have scalar-relativistic core potentials, and lighter ones no relativity.", "search": "The learned potential OrbMol-v2 searched each molecule's shapes, conformers and spins. It sought the path from random guesses with the bonds half made, and by drawing the free molecules together, and followed each saddle down on both sides. Isomers of one complex are taken to interconvert freely.", "structures": "The lowest few forms of each molecule and the lowest path's saddles were relaxed in ωB97X-D3(BJ), in def2-TZVP with def2-SVP on C and H. So were that path's intermediates, and the reactants' complex and the deepest one where the potential binds them by over 34 kJ/mol, in one whole spin. That functional also gave the harmonic vibrations (by finite differences), the dipoles, the Mayer bond orders and the Hirshfeld charges, whose free atoms are spherical, spin-restricted Hartree–Fock ones.", "energies": "Single points on those structures in def2-TZVPD, with no counterpoise correction. ωB97M-V is the main method, and each molecule has the spin that is lowest in it. Open shells are unrestricted, and so is a singlet saddle, pair's complex or molecule with a partly filled d shell, where ωB97X-D3(BJ) finds that lower. Those states were tested for stability only in that functional, from which the others start. The d⁰ molecules of Cr, Ru and Os were tested too, unless a doubt says otherwise, but are taken as open shells only where all four functionals prefer that by 8 kJ/mol or more, since exact exchange favours it. Other singlet molecules are restricted and untested. r²SCAN has no exact exchange, and usually puts barriers too low. Spin–orbit coupling is left out, but for the levels of free O, OH and halogen atoms, which are from separate first-order PBE0 runs in our DFT code.", "thermal_terms": "Ideal gases at 1 bar, of rigid rotors with unscaled harmonic vibrations, each in one conformer. The entropy of modes under about 100 cm⁻¹ is damped by Grimme's formula. All the methods share these terms.", "rates": "Transition-state theory from the free reactants over each saddle, with Eckart's tunnelling. That is in series with their meeting, as hard spheres 5 Å across, and with the products' parting, by detailed balance with such a meeting (or for a single product, with its falling apart at kT/h). They're forward rates, in the limit of high pressure, with any complex in a steady state. An error of 10 kJ/mol changes one eightfold at 300 °C. The shared entropies' error can be tenfold too, and isn't in the spread."}, "known_errors": ["Against measurements on small molecules, ωB97M-V missed three of our five marks. Its reaction enthalpies are off by 7 kJ/mol on average (8%) in 27 cases with no transition metal, which passed, and by 20 (24%) in 14 with one, which missed. Its 16 rates of abstraction are off threefold on average, which passed. Its 12 other rates are off twentyfold, and their changes between like cases by 106%, which missed. The worst are its only two of transition metals: Ti(NMe2)4 with NH3 is ten million times too slow, for no known reason, and Fe(CO)4 with H2, which changes spin, 20,000 times too fast. Its 20 activation energies are off by 7 kJ/mol (42%), which missed. In that order CCSD(T), which lacks that Ti case, is off by 6%, 16%, elevenfold, eightfold and 21%. Four more cases have no calculated rate. Nearly all the rates are of silanes and germanes, and none is of Mo, W, Ru, Rh or Ir, nor of an exchange between centres, a silylation, an addition to an oxo or a transfer of O.", "In 47 random cases with a rate, most of them small, a separate search from other random starts gave one over ten times higher in 1 (2%), by 300,000 times, and over ten times lower in 2.", "DFT refines only the potential's lowest saddle for a stage, unless that fails. "], "molecules": {"Ru(Me-amd)2(CO)": {"spin": "singlet", "charges_e": ["Ru +0.47"], "dipole_D": 2.3, "symmetry_number": 2}, "HCl": {"spin": "singlet", "reacting_bonds": ["Cl–H 1.28 Å, order 0.99"], "charges_e": ["Cl -0.13"], "dipole_D": 1.26, "symmetry_number": 1}, "RuH(Me-amd)2Cl(CO)": {"spin": "singlet", "reacting_bonds": ["Ru–Cl 2.42 Å, order 0.79", "Ru–H 1.54 Å, order 0.80"], "charges_e": ["Ru +0.49"], "dipole_D": 0.26, "symmetry_number": 1}}, "the_parted_bond_in_the_product": "Cl–H 3.57 Å, order 0.00", "reaction_enthalpy_at_298_K_kJ_mol": {"ωB97M-V": -65.6, "PW6B95-D3(BJ)": -59.2, "PBE0-D3(BJ)": -64.5, "r²SCAN-D4": -85.9, "range": "26.7 kJ/mol, 39% of their mean size", "signs": "agree"}, "of_which_zero_point_kJ_mol": 16.1, "reaction_entropy_at_298_K_J_mol_K": -179.5, "ωB97M-V_reaction_free_energy_at_1_bar_kJ_mol": {"100 °C": 0.3, "200 °C": 16.4, "300 °C": 32.1, "400 °C": 47.5}, "paths": [{"whole_spin": "singlet", "tries": 364, "path": "The lowest found. A lower one may exist.", "stages": [{"saddle_between": "the reactants' complex and an intermediate with both the old and the new bonds, by descents on the potential, whose saddle is like this one", "imaginary_mode_cm-1": "473i", "enthalpy_over_the_free_reactants_at_298_K_kJ_mol": {"ωB97M-V": -22.2, "PW6B95-D3(BJ)": -15.8, "PBE0-D3(BJ)": -16.5, "r²SCAN-D4": -21.9, "range": "6.4 kJ/mol, 34% of their mean size", "signs": "agree"}, "of_which_zero_point_kJ_mol": 3.9, "entropy_at_298_K_J_mol_K": -131.4, "parting": ["Cl–H 1.30 Å, order 0.88"], "forming": ["Ru–Cl 2.61 Å, order 0.38", "Ru–H 2.32 Å, order 0.07"], "charge_on_the_first_reactants_atoms_e": -0.11, "structure_Å": "Ru 0.00 0.00 0.00; C 2.10 -2.17 1.29; H 2.93 -2.18 2.01; H 1.39 -2.97 1.58; H 2.51 -2.44 0.30; N 1.45 -0.89 1.21; C 1.26 -0.06 2.22; C 1.81 -0.25 3.61; H 2.78 -0.75 3.59; H 1.12 -0.88 4.20; H 1.91 0.71 4.13; N 0.47 0.94 1.86; C -0.10 1.90 2.78; H -0.80 1.44 3.51; H -0.67 2.64 2.20; H 0.67 2.45 3.35; C -2.16 2.34 -0.97; H -1.57 3.18 -0.55; H -3.23 2.57 -0.81; H -1.99 2.32 -2.06; N -1.76 1.09 -0.38; C -2.44 0.38 0.50; C -3.79 0.70 1.08; H -3.67 1.22 2.04; H -4.36 -0.22 1.26; H -4.38 1.34 0.41; N -1.70 -0.67 0.87; C -1.91 -1.48 2.03; H -1.39 -2.45 1.89; H -2.97 -1.70 2.20; H -1.50 -1.02 2.95; C -0.17 -1.19 -1.39; O -0.28 -1.99 -2.21; Cl 1.91 1.41 -1.09; H 0.81 1.26 -1.77"}, {"no_saddle_in_DFT": "The potential has one between an intermediate with both the old and the new bonds and the product. DFT converged no saddle from it.", "electronic_energy_of_the_potentials_saddle_over_the_free_reactants_kJ_mol": {"ωB97M-V": -33.7, "PW6B95-D3(BJ)": -32.3, "PBE0-D3(BJ)": -38.9, "r²SCAN-D4": -57.5, "range": "25.2 kJ/mol, 62% of their mean size", "signs": "agree"}}], "lowest_complexes_found": [{"what": "the reactants' complex", "enthalpy_over_the_free_reactants_at_298_K_kJ_mol": {"ωB97M-V": -30.4, "PW6B95-D3(BJ)": -21.7, "PBE0-D3(BJ)": -22.2, "r²SCAN-D4": -24.0, "range": "8.7 kJ/mol, 35% of their mean size", "signs": "agree"}, "entropy_at_298_K_J_mol_K": -136.1, "parting": ["Cl–H 1.28 Å, order 0.95"], "forming": ["Ru–Cl 2.49 Å, order 0.42", "Ru–H 3.08 Å, order 0.00"], "charge_on_the_first_reactants_atoms_e": -0.18}]}], "rates": {"°C": [100, 200, 300, 400], "log10_rate_constant_cm3_per_molecule_and_s": {"ωB97M-V": [-10.3, -10.7, -11.0, -11.2], "PW6B95-D3(BJ)": [-11.1, -11.4, -11.6, -11.7], "PBE0-D3(BJ)": [-11.0, -11.3, -11.5, -11.6], "r²SCAN-D4": [-10.3, -10.7, -11.0, -11.2], "range": [0.8, 0.7, 0.6, 0.5]}, "ωB97M-V_log10_chance_per_collision": [-0.8, -1.3, -1.7, -1.9], "ωB97M-V_limited_at_300_°C_by": "a saddle", "ωB97M-V_tunnelling_factor_at_the_highest_saddle": [1.0, 1.0, 1.0, 1.0]}, "doubts": ["A single product has to lose its energy in collisions, so at a reactor's low pressure the rate can be far lower, or the product may fall apart in another way.", "Some of these results are doubtful; see the notes after them."], "notes_on_the_results": {"doubts": ["In ωB97X-D3(BJ) RuH(Me-amd)2Cl(CO) has a singlet form at least 67 kJ/mol lower, in which a new N–H bond has formed and a ligand has left the Ru, so it may not last.", "On the potential the singlet saddle's descent towards the products stops in a strained form, about 20 kJ/mol over them. The way between the two wasn't sought, so the barrier may be higher.", "A stage of the singlet path has no saddle in DFT, and its rate takes that stage to be no bottleneck.", "Its highest saddle lies below the free reactants in electronic energy, where transition-state theory overstates the rate. No barrier was sought on the way into the complex before it.", "The product's values are for its lowest isomer, whose new ligands are 127° apart. The path may end in a higher isomer that has them side by side, and no way between the two was sought."]}, "run_times": ["search over shapes, conformers and spins, with the learned potential OrbMol-v2, 2 runs (33 to 35 atoms): 170 to 243 s each on 16 vCPUs (AMD EPYC, Intel Xeon).", "ωB97X-D3(BJ) relaxations and vibrations, and single points in four functionals, in PySCF (33 atoms): 13,255 s on 16 vCPUs (AMD EPYC).", "search over shapes, conformers and spins, with the learned potential OrbMol-v2 (2 atoms): 10 s on 4 vCPUs (AMD EPYC).", "ωB97X-D3(BJ) relaxations and vibrations, and single points in four functionals, in PySCF (2 atoms): 8 s on 4 vCPUs (AMD EPYC).", "ωB97X-D3(BJ) relaxations and vibrations, and single points in four functionals, in PySCF (35 atoms): 8,302 s on 32 vCPUs (AMD EPYC).", "search for a reaction's path, with the learned potential OrbMol-v2, 2 runs (35 atoms): 2,437 to 4,610 s each on 16 vCPUs (AMD EPYC).", "ωB97X-D3(BJ) saddle search and vibrations, and single points in four functionals, in PySCF, 2 runs (35 atoms): 5,381 to 20,095 s each on 32 vCPUs (AMD EPYC).", "ωB97X-D3(BJ) relaxation of a complex, its vibrations, and single points in four functionals, in PySCF, 2 runs (35 atoms): 5,866 to 7,393 s each on 32 vCPUs (AMD EPYC, Intel Xeon)."]}